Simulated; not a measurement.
{"material": "C2/m Al₂O₃(100) on P4/nmm NdSF(001)", "family": "junctions of semiconductors and insulators", "design": {"substrate": "NdSF", "film": "Al2O3 C2/m", "fit": 1}, "method": "One abrupt interface between two stoichiometric slabs in vacuum, at 0 K, with the film strained to the substrate. Indices are on the axes of each space group's standard setting. Each crystal was relaxed beforehand in r²SCAN+rVV10 in VASP. The learned potential PET-MAD ranked its faces and endings, and with D3 chose the arrangement, and but for magnetic metals and some other magnets set the film's thinning and inner displacements and each slab's far face, which DFT holds as they are. r²SCAN+rVV10 in our DFT code (PAW, 480 eV, dipole correction) relaxed up to 6 Å on each side of the interface, and the same atoms of each slab alone, for up to three pairs of endings. The values are those of the pair with the highest work of separation less the cost of its two cuts, which is the potential's less what the bare slabs gain in DFT. Band edges are those of the unstrained bulk crystals in HSE06, plus any spin–orbit shift from r²SCAN in VASP, lined up by the atoms' potentials in each slab's middle, and followed to the interface along any field there.", "check_against_measurements": {"summary": "The valence offsets were compared with published measurements on 103 pairs, whatever face was measured, and the conduction offsets on 40, many of them derived from measured gaps. They were 0.91 and 0.93 eV off (root mean square). Half of the valence offsets were within 0.38 eV, but 19 missed by over 1 eV, and the worst by 3.9 eV. Sorted afterwards, those with a face that is said to be made neutral by a partly filled plane, or with a warning of a field, did no better than predicting no change, and those with a gap of over 6 eV were about 1.2 eV off. The work and the dipole are unchecked. About a fifth of the library was added after this comparison: most of its magnets, ordered alloys and semimetals, every crystal of over 24 atoms, and those with Pr, Nd or a noble gas.", "properties": {"valence offset": {"bar": "missed, with a mean error in a change of 0.92 eV, against a bar of 0.35 and 1.76 for predicting no change", "least_change_taken_as_resolved": "0.95 eV"}, "conduction offset": {"bar": "missed, with a mean error in a change of 0.70 eV, against a bar of 0.35 and 1.42 for predicting no change", "least_change_taken_as_resolved": "0.95 eV"}}}, "known_limit": "Our DFT code often warns that a k-mesh, which is shifted off Γ, lacks the crystal's symmetry. For 107 bulk crystals with that warning, the HSE06 gaps were within 0.1 eV of VASP's. Its effect on the slabs is untested.", "warnings": ["The 4f electrons of Nd are held in the core, as for a trivalent atom, by pslibrary's PAW files with an added f projector that was set by agreement with VASP.", "In real NdSF, 4f levels can lie inside this gap, which may then be narrower, and neither code has them.", "Nothing tests how far the two crystals would react in time, or whether this interface could be grown. Other faces, endings or oxygen contents can give very different values."], "substrate": {"formula": "NdSF", "space_group": "P4/nmm", "lattice_lengths_A": [3.932, 3.932, 6.899], "face": "(001)", "cells_in_the_ending": 1, "outer_planes_before_relaxing": "S, Nd at 0.9 Å, F₂ at 2.4 Å", "on_the_relaxed_bare_face": "each element's outermost atom lies at a depth of 0.0 Å for S, 0.9 Å for Nd and 2.5 Å for F", "hse06_gap_eV": 2.05, "r2scan_rvv10_gap_without_spin_orbit_coupling_eV": 1.61, "spin_orbit_coupling_included": true, "bare_ionisation_energy_eV": 6.93, "bare_electron_affinity_eV": 4.88}, "film": {"formula": "Al2O3", "space_group": "C2/m", "lattice_lengths_A": [11.754, 2.903, 5.61], "face": "(100)", "cells_in_the_ending": 1, "outer_planes_before_relaxing": "AlO₂, Al at 0.9 Å, O₂ at 2.0 Å", "on_the_relaxed_bare_face": "each element's outermost atom lies at a depth of 0.0 Å for O and 0.3 Å for Al", "note": "The lattice lengths are the unstrained crystal's, and the bare levels the strained film's.", "hse06_gap_eV": 6.64, "r2scan_rvv10_gap_without_spin_orbit_coupling_eV": 5.57, "spin_orbit_coupling_included": false, "bare_ionisation_energy_eV": 8.02, "bare_electron_affinity_eV": 1.38}, "fit": "2 cells of Al₂O₃(100) on 2 of NdSF(001), with [010] along [110], in 30.9 Å² and 116 atoms; the film is strained by −0.9% and −4.2% in the plane and +2.6% along its normal", "values": {"valence_offset_eV": -0.81, "conduction_offset_eV": 3.78, "work_of_separation_J_per_m2": 0.33, "shortest_distance_across_A": 3.04, "interface_dipole_eV": 0.29, "alignment": "straddling (type I), with the lower conduction edge in NdSF and the higher valence edge in NdSF"}, "standard_errors": {}, "definitions": {"valence_offset_eV": "The film's valence edge less the substrate's.", "conduction_offset_eV": "The film's conduction edge less the substrate's.", "work_of_separation_J_per_m2": "The energy to part the interface into two relaxed slabs, with the film still strained.", "shortest_distance_across_A": "The shortest distance between an atom of the substrate and one of the film.", "interface_dipole_eV": "How far joining raises the film's levels against the substrate's, from where a common vacuum level puts them."}, "search": ["the learned potential PET-MAD, with D3's dispersion, relaxed 32 placings, and has a work of separation of 0.35 J/m² for this one", "NdSF ends, before relaxing and in one cell of its face, in S, Nd at 0.9 Å, F₂ at 2.4 Å", "Al₂O₃ ends, before relaxing and in one cell of its face, in AlO₂, Al at 0.9 Å, O₂ at 2.0 Å", "the potential has no spin, and was given La in place of Nd"], "other_endings": [], "bonding": "shortest distance across 3.04 Å (Al–S, the film's atom first); contacts within 1.17 times their covalent radii and 0.7 Å of both atoms' shortest: none", "structure": {"cell_A": [[3.932, 3.932, 0.0], [-3.932, 3.932, 0.0], [0.0, 0.0, 57.6]], "symbols": "S Nd F F Nd S S Nd F F Nd S S Nd F F Nd S S Nd F F Nd S S Nd F F Nd S S Nd F F Nd S O O Al Al O O Al Al O O O O Al Al O O Al Al O O O O Al Al O O Al Al O O O O Al Al O O Al Al O O O O Al Al O O Al Al O O O O Al Al O O Al Al O O O O Al Al O O Al Al O O O O Al Al O O Al Al O O", "substrate_atoms": 36, "positions_from_the_learned_potential_A": [[-1.96, 3.93, 7.07], [0.01, 1.96, 8.02], [-3.93, 3.93, 9.68], [-1.96, 5.89, 9.68], [-1.97, 3.93, 11.32], [-0.0, 1.97, 12.22], [-1.97, 3.93, 14.27], [-0.0, 1.97, 15.12], [0.0, 0.0, 16.69], [-1.97, 5.9, 16.69], [-1.97, 3.93, 18.27], [-0.0, 1.97, 19.12], [-1.97, 3.93, 21.17], [-0.0, 1.96, 22.09], [-0.0, 7.85, 23.71], [-1.95, 5.9, 23.71], [-1.97, 3.93, 25.32], [-0.0, 1.97, 26.22], [1.97, 3.93, 7.07], [0.01, 5.89, 8.02], [0.01, 3.93, 9.68], [1.97, 5.89, 9.68], [1.97, 3.93, 11.32], [-0.0, 5.9, 12.22], [1.97, 3.93, 14.27], [-0.0, 5.9, 15.12], [-0.0, 3.93, 16.69], [1.97, 5.9, 16.69], [1.97, 3.93, 18.27], [-0.0, 5.9, 19.12], [1.97, 3.93, 21.17], [0.0, 5.9, 22.07], [0.01, 3.94, 23.71], [1.95, 5.89, 23.71], [1.97, 3.93, 25.41], [0.0, 5.89, 26.3], [-2.12, 4.06, 50.53], [0.07, 1.86, 50.5], [1.93, 1.97, 50.26], [-1.03, 2.96, 49.65], [-0.06, 3.96, 48.58], [1.95, 1.95, 48.44], [0.94, 1.0, 47.41], [0.0, 3.9, 46.69], [-0.14, 2.07, 46.59], [-1.93, 3.86, 46.49], [-0.11, 4.01, 44.71], [0.06, 7.78, 44.58], [-2.04, 3.98, 44.53], [0.95, 2.96, 43.73], [-0.06, 2.01, 42.7], [-1.96, 3.89, 42.66], [-1.01, 4.9, 41.62], [0.02, 1.91, 40.83], [1.85, 2.05, 40.78], [2.02, 5.82, 40.64], [-0.09, 2.03, 38.87], [-1.89, 3.83, 38.73], [-0.06, 3.97, 38.68], [0.97, 0.98, 37.89], [1.92, 1.99, 36.85], [0.03, 3.87, 36.81], [-0.99, 2.92, 35.77], [-1.93, 5.83, 34.98], [-2.06, 4.0, 34.93], [0.07, 1.87, 34.8], [1.89, 2.02, 33.02], [2.06, 5.77, 32.91], [-0.05, 1.98, 32.83], [-0.97, 4.89, 32.09], [-1.99, 3.93, 31.09], [0.02, 1.92, 30.94], [2.96, 4.89, 29.87], [-1.97, 3.9, 29.29], [1.86, 5.99, 29.01], [0.12, 7.74, 28.98], [-0.16, 6.03, 50.53], [2.04, 3.83, 50.5], [3.89, 3.94, 50.26], [0.94, 4.93, 49.65], [1.91, 5.93, 48.58], [3.91, 3.92, 48.44], [2.9, 2.96, 47.41], [1.97, 5.86, 46.69], [1.82, 4.04, 46.59], [0.04, 5.83, 46.49], [1.86, 5.98, 44.71], [-1.91, 5.81, 44.58], [-0.08, 5.95, 44.53], [2.92, 4.93, 43.73], [1.9, 3.98, 42.7], [0.01, 5.85, 42.66], [0.96, 6.87, 41.62], [1.99, 3.88, 40.83], [3.82, 4.02, 40.78], [0.06, 3.85, 40.64], [1.87, 4.0, 38.87], [0.08, 5.79, 38.73], [1.9, 5.93, 38.68], [2.93, 2.95, 37.89], [3.88, 3.96, 36.85], [1.99, 5.84, 36.81], [0.98, 4.89, 35.77], [0.04, 7.8, 34.98], [-0.1, 5.97, 34.93], [2.04, 3.84, 34.8], [3.85, 3.98, 33.02], [0.1, 3.81, 32.91], [1.92, 3.95, 32.82], [0.98, 6.84, 32.09], [-0.02, 5.89, 31.04], [1.98, 3.89, 30.93], [0.98, 2.91, 29.87], [-0.0, 5.87, 29.16], [-0.12, 4.0, 29.01], [-1.87, 5.75, 28.98]], "relaxed_positions_A": [[-1.96, 3.93, 7.07], [0.01, 1.96, 8.02], [-3.93, 3.93, 9.68], [-1.96, 5.89, 9.68], [-1.97, 3.93, 11.32], [0.0, 1.97, 12.22], [-1.97, 3.93, 14.27], [0.0, 1.97, 15.12], [0.0, 0.0, 16.69], [-1.97, 5.9, 16.69], [-1.97, 3.93, 18.27], [0.0, 1.97, 19.12], [-1.97, 3.93, 21.17], [0.0, 1.97, 22.03], [-0.0, 7.85, 23.59], [-1.95, 5.9, 23.59], [-1.97, 3.93, 25.14], [-0.0, 1.96, 26.06], [1.97, 3.93, 7.07], [0.01, 5.89, 8.02], [0.01, 3.93, 9.68], [1.97, 5.89, 9.68], [1.97, 3.93, 11.32], [0.0, 5.9, 12.22], [1.97, 3.93, 14.27], [0.0, 5.9, 15.12], [0.0, 3.93, 16.69], [1.97, 5.9, 16.69], [1.97, 3.93, 18.27], [0.0, 5.9, 19.12], [1.97, 3.93, 21.17], [0.0, 5.9, 22.01], [0.0, 3.94, 23.59], [1.95, 5.89, 23.59], [1.97, 3.93, 25.19], [0.0, 5.89, 26.13], [-2.13, 4.06, 50.54], [0.07, 1.87, 50.51], [1.92, 1.98, 50.26], [-1.03, 2.97, 49.66], [-0.06, 3.96, 48.59], [1.94, 1.96, 48.44], [0.93, 1.0, 47.42], [-0.0, 3.9, 46.7], [-0.14, 2.08, 46.6], [-1.93, 3.86, 46.49], [-0.11, 4.02, 44.72], [0.06, 7.78, 44.58], [-2.05, 3.99, 44.54], [0.95, 2.97, 43.74], [-0.07, 2.01, 42.7], [-1.96, 3.89, 42.66], [-1.01, 4.91, 41.63], [0.02, 1.92, 40.83], [1.85, 2.06, 40.78], [2.02, 5.82, 40.65], [-0.1, 2.03, 38.87], [-1.89, 3.83, 38.73], [-0.06, 3.97, 38.69], [0.96, 0.98, 37.89], [1.92, 2.0, 36.85], [0.02, 3.87, 36.82], [-0.99, 2.92, 35.78], [-1.93, 5.83, 34.98], [-2.07, 4.01, 34.94], [0.07, 1.88, 34.8], [1.88, 2.03, 33.01], [2.06, 5.77, 32.9], [-0.05, 1.99, 32.82], [-0.97, 4.9, 32.08], [-1.99, 3.93, 31.08], [0.02, 1.92, 30.93], [2.96, 4.89, 29.86], [-1.97, 3.91, 29.27], [1.86, 5.99, 29.01], [0.12, 7.74, 28.98], [-0.16, 6.03, 50.54], [2.04, 3.83, 50.51], [3.89, 3.94, 50.26], [0.93, 4.94, 49.66], [1.9, 5.93, 48.59], [3.91, 3.92, 48.44], [2.9, 2.97, 47.42], [1.97, 5.87, 46.7], [1.82, 4.04, 46.6], [0.04, 5.83, 46.49], [1.86, 5.98, 44.72], [-1.91, 5.81, 44.58], [-0.08, 5.95, 44.54], [2.91, 4.93, 43.74], [1.9, 3.98, 42.7], [0.01, 5.86, 42.66], [0.96, 6.87, 41.63], [1.99, 3.88, 40.83], [3.81, 4.02, 40.78], [0.05, 3.86, 40.65], [1.87, 4.0, 38.87], [0.07, 5.8, 38.73], [1.9, 5.94, 38.69], [2.93, 2.95, 37.89], [3.88, 3.96, 36.85], [1.99, 5.84, 36.82], [0.97, 4.89, 35.78], [0.04, 7.8, 34.98], [-0.1, 5.97, 34.94], [2.03, 3.84, 34.8], [3.85, 3.99, 33.01], [0.1, 3.81, 32.9], [1.92, 3.95, 32.81], [0.98, 6.85, 32.08], [-0.02, 5.9, 31.03], [1.98, 3.89, 30.92], [0.98, 2.92, 29.86], [-0.0, 5.88, 29.17], [-0.12, 4.01, 29.0], [-1.86, 5.76, 28.98]], "largest_force_eV_per_A": 0.041}, "run_times": ["structure search with the learned potential PET-MAD and D3 (116 atoms): 282 s on 16 vCPUs (AMD EPYC).", "r²SCAN+rVV10 potentials and edges of a bulk crystal in our DFT code, 2 runs (6 to 10 atoms): 4 to 5 s each on 16 vCPUs (AMD EPYC, Intel Xeon).", "HSE06 band edges of a bulk crystal in our DFT code (6 atoms): 16 s on 16 vCPUs (AMD EPYC).", "HSE06 band edges of a bulk crystal in our DFT code (10 atoms): 27 s on 16 vCPUs (Intel Xeon).", "r²SCAN+rVV10 relaxation of a slab in our DFT code, 3 runs (36 to 116 atoms): 34 to 213 s each on 16 vCPUs (AMD EPYC, Intel Xeon).", "r²SCAN+rVV10 single point of a slab in our DFT code, 3 runs (36 to 116 atoms): 16 to 177 s each on 16 vCPUs (AMD EPYC, Intel Xeon)."]}